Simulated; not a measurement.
{"material": "Pm-3m KHgF₃(110) on F-43m ZnSe(110)", "family": "junctions of semiconductors and insulators", "design": {"substrate": "ZnSe", "film": "KHgF3", "fit": 1}, "method": "One abrupt interface between two stoichiometric slabs in vacuum, at 0 K, with the film strained to the substrate. Indices are on the axes of each space group's standard setting. Each crystal was relaxed beforehand in r²SCAN+rVV10 in VASP. The learned potential PET-MAD ranked its faces and endings, and with D3 chose the arrangement, and but for magnetic metals and some other magnets set the film's thinning and inner displacements and each slab's far face, which DFT holds as they are. r²SCAN+rVV10 in our DFT code (PAW, 480 eV, dipole correction) relaxed up to 6 Å on each side of the interface, and the same atoms of each slab alone, for up to three pairs of endings. The values are those of the pair with the highest work of separation less the cost of its two cuts, which is the potential's less what the bare slabs gain in DFT. Band edges are those of the unstrained bulk crystals in HSE06, plus any spin–orbit shift from r²SCAN in VASP, lined up by the atoms' potentials in each slab's middle, and followed to the interface along any field there.", "check_against_measurements": {"summary": "The valence offsets were compared with published measurements on 103 pairs, whatever face was measured, and the conduction offsets on 40, many of them derived from measured gaps. They were 0.91 and 0.93 eV off (root mean square). Half of the valence offsets were within 0.38 eV, but 19 missed by over 1 eV, and the worst by 3.9 eV. Sorted afterwards, those with a face that is said to be made neutral by a partly filled plane, or with a warning of a field, did no better than predicting no change, and those with a gap of over 6 eV were about 1.2 eV off. The work and the dipole are unchecked. About a fifth of the library was added after this comparison: most of its magnets, ordered alloys and semimetals, every crystal of over 24 atoms, and those with Pr, Nd or a noble gas.", "properties": {"valence offset": {"bar": "missed, with a mean error in a change of 0.92 eV, against a bar of 0.35 and 1.76 for predicting no change", "least_change_taken_as_resolved": "0.95 eV"}, "conduction offset": {"bar": "missed, with a mean error in a change of 0.70 eV, against a bar of 0.35 and 1.42 for predicting no change", "least_change_taken_as_resolved": "0.95 eV"}}}, "known_limit": "Our DFT code often warns that a k-mesh, which is shifted off Γ, lacks the crystal's symmetry. For 107 bulk crystals with that warning, the HSE06 gaps were within 0.1 eV of VASP's. Its effect on the slabs is untested.", "warnings": ["Nothing tests how far the two crystals would react in time, or whether this interface could be grown. Other faces, endings or oxygen contents can give very different values."], "caution": "Some of these results are doubtful; see the notes after them.", "substrate": {"formula": "ZnSe", "space_group": "F-43m", "lattice_lengths_A": [5.645, 5.645, 5.645], "face": "(110)", "cells_in_the_ending": 1, "outer_planes_before_relaxing": "ZnSe, ZnSe at 2.0 Å", "on_the_relaxed_bare_face": "each element's outermost atom lies at a depth of 0.0 Å for Se and 0.6 Å for Zn", "hse06_gap_eV": 2.34, "r2scan_rvv10_gap_without_spin_orbit_coupling_eV": 1.87, "spin_orbit_coupling_included": true, "bare_ionisation_energy_eV": 6.18, "bare_electron_affinity_eV": 3.84}, "film": {"formula": "KHgF3", "space_group": "Pm-3m", "lattice_lengths_A": [4.51, 4.51, 4.51], "face": "(110)", "cells_in_the_ending": 1, "outer_planes_before_relaxing": "F, KHgF at 1.6 Å (the cut goes through a plane of F₂, and leaves it partly filled, with F)", "on_the_relaxed_bare_face": "each element's outermost atom lies at a depth of 0.0 Å for F, 0.7 Å for Hg and 1.0 Å for K", "note": "The lattice lengths are the unstrained crystal's, and the bare levels the strained film's.", "hse06_gap_eV": 2.17, "r2scan_rvv10_gap_without_spin_orbit_coupling_eV": 1.03, "spin_orbit_coupling_included": true, "bare_ionisation_energy_eV": 6.34, "bare_electron_affinity_eV": 4.17}, "fit": "3 cells of KHgF₃(110) on 4 of ZnSe(110), with [1-11] along [1-10], in 90.1 Å² and 185 atoms; the film is strained by +2.2% and +2.2% in the plane and −2.9% along its normal", "values": {"valence_offset_eV": -1.1, "conduction_offset_eV": -1.28, "work_of_separation_J_per_m2": 0.94, "shortest_distance_across_A": 1.91, "interface_dipole_eV": -0.94, "alignment": "staggered (type II), with the lower conduction edge in KHgF₃ and the higher valence edge in ZnSe"}, "standard_errors": {}, "definitions": {"valence_offset_eV": "The film's valence edge less the substrate's.", "conduction_offset_eV": "The film's conduction edge less the substrate's.", "work_of_separation_J_per_m2": "The energy to part the interface into two relaxed slabs, with the film still strained.", "shortest_distance_across_A": "The shortest distance between an atom of the substrate and one of the film.", "interface_dipole_eV": "How far joining raises the film's levels against the substrate's, from where a common vacuum level puts them."}, "search": ["the learned potential PET-MAD, with D3's dispersion, relaxed 32 placings, and has a work of separation of 1.00 J/m² for this one", "ZnSe ends, before relaxing and in one cell of its face, in ZnSe, ZnSe at 2.0 Å", "KHgF₃ ends, before relaxing and in one cell of its face, in F, KHgF at 1.6 Å (the cut goes through a plane of F₂, and leaves it partly filled, with F)"], "other_endings": [], "bonding": "shortest distance across 1.91 Å (F–Zn, the film's atom first); contacts within 1.17 times their covalent radii and 0.7 Å of both atoms' shortest: F–Zn 4.4 per nm² at 1.91–1.96 Å, Hg–Se 2.2 per nm² at 2.51–2.61 Å, K–Se 2.2 per nm² at 3.26–3.30 Å", "structure": {"cell_A": [[7.983, 0.0, 0.0], [0.0, 11.289, 0.0], [0.0, 0.0, 53.76]], "symbols": "Zn Se Zn Se Zn Se Zn Se Zn Se Zn Se Zn Se Zn Se Zn Se Zn Se Zn Se Zn Se Zn Se Zn Se Zn Se Zn Se Zn Se Zn Se Zn Se Zn Se Zn Se Zn Se Zn Se Zn Se Zn Se Zn Se Zn Se Zn Se Zn Se Zn Se Zn Se Zn Se Zn Se Zn Se Zn Se Zn Se Zn Se Zn Se Zn Se Zn Se F K Hg F F F K Hg F F F K Hg F F F K Hg F F F K Hg F F F K Hg F F F K Hg F F F K Hg F F F K Hg F F F K Hg F F F K Hg F F F K Hg F F F K Hg F F F K Hg F F F K Hg F F F K Hg F F F K Hg F F F K Hg F F F K Hg F F F K Hg F F F K Hg F F", "substrate_atoms": 80, "positions_from_the_learned_potential_A": [[1.99, 3.24, 7.57], [3.99, 4.36, 6.94], [0.0, 11.28, 9.01], [2.0, 1.41, 9.11], [2.0, 2.83, 11.11], [0.0, 4.25, 11.06], [0.0, 0.0, 13.08], [2.0, 1.41, 13.08], [2.0, 2.82, 15.07], [0.0, 4.23, 15.07], [0.0, 0.0, 17.07], [2.0, 1.41, 17.07], [2.0, 2.82, 19.06], [0.0, 4.23, 19.06], [0.01, 11.29, 21.05], [2.0, 1.4, 21.04], [1.95, 2.73, 23.11], [0.01, 4.23, 22.99], [7.87, 0.15, 24.88], [1.86, 1.49, 25.17], [1.99, 8.88, 7.57], [3.99, 10.0, 6.94], [0.0, 5.63, 9.01], [2.0, 7.05, 9.11], [2.0, 8.48, 11.11], [0.0, 9.9, 11.06], [0.0, 5.64, 13.08], [2.0, 7.06, 13.08], [2.0, 8.47, 15.07], [0.0, 9.88, 15.07], [0.0, 5.64, 17.07], [2.0, 7.06, 17.07], [2.0, 8.47, 19.06], [0.0, 9.88, 19.06], [7.97, 5.67, 21.05], [1.99, 7.1, 21.1], [2.05, 8.57, 23.11], [7.98, 9.88, 23.02], [7.91, 5.69, 24.92], [2.1, 6.98, 25.01], [5.98, 3.24, 7.57], [7.98, 4.36, 6.94], [3.99, 11.28, 9.01], [5.99, 1.41, 9.11], [5.99, 2.83, 11.11], [3.99, 4.25, 11.06], [3.99, 0.0, 13.08], [5.99, 1.41, 13.08], [5.99, 2.82, 15.07], [3.99, 4.23, 15.07], [3.99, 0.0, 17.07], [5.99, 1.41, 17.07], [5.99, 2.82, 19.06], [3.99, 4.23, 19.06], [4.0, 0.01, 21.05], [6.0, 1.41, 21.06], [5.97, 2.86, 23.05], [3.94, 4.17, 22.97], [3.76, 0.07, 25.01], [5.86, 1.58, 25.15], [5.98, 8.88, 7.57], [7.98, 10.0, 6.94], [3.99, 5.63, 9.01], [5.99, 7.05, 9.11], [5.99, 8.48, 11.11], [3.99, 9.9, 11.06], [3.99, 5.64, 13.08], [5.99, 7.06, 13.08], [5.99, 8.47, 15.07], [3.99, 9.88, 15.07], [3.99, 5.64, 17.07], [5.99, 7.06, 17.07], [5.99, 8.47, 19.06], [3.99, 9.88, 19.06], [3.97, 5.66, 21.06], [5.97, 7.06, 21.05], [6.01, 8.43, 23.11], [4.06, 9.93, 23.05], [4.18, 5.59, 24.9], [6.01, 7.12, 25.12], [1.66, 0.43, 46.82], [3.81, 10.41, 45.61], [0.24, 10.7, 45.72], [6.96, 1.34, 45.04], [6.57, 9.53, 45.12], [1.68, 0.42, 44.01], [7.51, 1.73, 42.52], [5.9, 9.06, 42.89], [4.44, 10.85, 42.63], [1.84, 0.55, 41.28], [7.16, 9.96, 41.28], [4.5, 10.9, 39.74], [0.51, 10.9, 39.74], [7.16, 1.49, 39.74], [7.16, 9.96, 38.19], [1.84, 0.55, 38.19], [7.16, 1.49, 36.64], [5.83, 9.02, 36.64], [4.5, 10.9, 36.64], [1.84, 0.55, 35.09], [7.16, 9.96, 35.09], [4.5, 10.9, 33.54], [0.51, 10.9, 33.54], [7.16, 1.49, 33.54], [7.16, 9.96, 31.99], [1.84, 0.55, 31.99], [7.04, 1.76, 30.8], [5.74, 8.97, 30.45], [4.68, 11.02, 30.67], [2.78, 0.89, 28.27], [7.25, 9.78, 29.08], [5.33, 0.01, 28.09], [1.01, 10.96, 27.9], [7.67, 1.44, 28.29], [7.58, 10.16, 26.31], [4.32, 7.95, 46.82], [6.47, 6.65, 45.61], [2.9, 6.94, 45.72], [1.64, 8.87, 45.04], [1.25, 5.77, 45.12], [4.34, 7.95, 44.01], [2.19, 9.25, 42.52], [0.58, 5.3, 42.89], [7.11, 7.09, 42.63], [4.5, 8.08, 41.28], [1.84, 6.19, 41.28], [7.16, 7.14, 39.74], [3.17, 7.14, 39.74], [1.84, 9.02, 39.74], [1.84, 6.19, 38.19], [4.5, 8.08, 38.19], [1.84, 9.02, 36.64], [0.51, 5.25, 36.64], [7.16, 7.14, 36.64], [4.5, 8.08, 35.09], [1.84, 6.19, 35.09], [7.16, 7.14, 33.54], [3.17, 7.14, 33.54], [1.84, 9.02, 33.54], [1.84, 6.19, 31.99], [4.5, 8.08, 31.99], [1.43, 8.77, 30.95], [0.51, 5.19, 30.36], [7.2, 7.11, 30.68], [4.74, 7.66, 28.67], [1.91, 5.98, 28.83], [7.59, 7.37, 27.97], [3.25, 7.67, 27.13], [1.86, 8.99, 28.46], [3.85, 10.07, 26.41], [6.98, 4.19, 46.82], [1.14, 2.89, 45.61], [5.56, 3.18, 45.72], [4.3, 5.11, 45.04], [3.91, 2.0, 45.12], [7.0, 4.19, 44.01], [4.85, 5.49, 42.52], [3.24, 1.53, 42.89], [1.78, 3.33, 42.63], [7.16, 4.31, 41.28], [4.5, 2.43, 41.28], [1.84, 3.37, 39.74], [5.83, 3.37, 39.74], [4.5, 5.25, 39.74], [4.5, 2.43, 38.19], [7.16, 4.31, 38.19], [4.5, 5.25, 36.64], [3.17, 1.49, 36.64], [1.84, 3.37, 36.64], [7.16, 4.31, 35.09], [4.5, 2.43, 35.09], [1.84, 3.37, 33.54], [5.83, 3.37, 33.54], [4.5, 5.25, 33.54], [4.5, 2.43, 31.99], [7.16, 4.31, 31.99], [4.68, 5.24, 30.4], [3.2, 1.5, 30.42], [1.61, 3.17, 30.52], [6.75, 4.57, 28.8], [4.79, 2.6, 29.06], [2.11, 3.51, 27.78], [6.19, 3.19, 27.16], [4.17, 4.57, 26.52], [0.13, 4.57, 26.44]], "relaxed_positions_A": [[1.99, 3.24, 7.57], [3.99, 4.36, 6.94], [0.0, 11.28, 9.01], [2.0, 1.41, 9.11], [2.0, 2.83, 11.11], [0.0, 4.25, 11.06], [0.0, 0.0, 13.08], [2.0, 1.41, 13.08], [2.0, 2.82, 15.07], [0.0, 4.23, 15.07], [0.0, 0.0, 17.07], [2.0, 1.41, 17.07], [2.0, 2.82, 19.06], [0.0, 4.23, 19.06], [0.0, 11.28, 21.04], [1.99, 1.4, 21.06], [1.93, 2.73, 23.12], [-0.01, 4.22, 23.01], [7.8, 0.13, 24.83], [1.8, 1.46, 25.2], [1.99, 8.88, 7.57], [3.99, 10.0, 6.94], [0.0, 5.63, 9.01], [2.0, 7.05, 9.11], [2.0, 8.48, 11.11], [0.0, 9.9, 11.06], [0.0, 5.64, 13.08], [2.0, 7.06, 13.08], [2.0, 8.47, 15.07], [0.0, 9.88, 15.07], [0.0, 5.64, 17.07], [2.0, 7.06, 17.07], [2.0, 8.47, 19.06], [0.0, 9.88, 19.06], [7.97, 5.67, 21.04], [1.98, 7.09, 21.1], [2.04, 8.54, 23.1], [7.96, 9.85, 23.01], [7.88, 5.68, 24.92], [2.08, 6.97, 25.03], [5.98, 3.24, 7.57], [7.98, 4.36, 6.94], [3.99, 11.28, 9.01], [5.99, 1.41, 9.11], [5.99, 2.83, 11.11], [3.99, 4.25, 11.06], [3.99, 0.0, 13.08], [5.99, 1.41, 13.08], [5.99, 2.82, 15.07], [3.99, 4.23, 15.07], [3.99, 0.0, 17.07], [5.99, 1.41, 17.07], [5.99, 2.82, 19.06], [3.99, 4.23, 19.06], [3.99, 0.01, 21.05], [5.99, 1.4, 21.07], [5.95, 2.85, 23.04], [3.93, 4.16, 22.99], [3.74, 0.07, 24.98], [5.82, 1.57, 25.15], [5.98, 8.88, 7.57], [7.98, 10.0, 6.94], [3.99, 5.63, 9.01], [5.99, 7.05, 9.11], [5.99, 8.48, 11.11], [3.99, 9.9, 11.06], [3.99, 5.64, 13.08], [5.99, 7.06, 13.08], [5.99, 8.47, 15.07], [3.99, 9.88, 15.07], [3.99, 5.64, 17.07], [5.99, 7.06, 17.07], [5.99, 8.47, 19.06], [3.99, 9.88, 19.06], [3.96, 5.65, 21.05], [5.96, 7.05, 21.07], [5.98, 8.4, 23.12], [4.04, 9.92, 23.06], [4.17, 5.56, 24.92], [5.98, 7.13, 25.16], [1.7, 0.46, 46.78], [3.85, 10.44, 45.56], [0.28, 10.73, 45.67], [7.0, 1.37, 45.0], [6.61, 9.56, 45.07], [1.72, 0.45, 43.96], [7.55, 1.75, 42.47], [5.94, 9.09, 42.85], [4.49, 10.88, 42.58], [1.88, 0.58, 41.24], [7.2, 9.99, 41.24], [4.54, 10.93, 39.69], [0.55, 10.93, 39.69], [7.2, 1.52, 39.69], [7.2, 9.99, 38.14], [1.88, 0.58, 38.14], [7.2, 1.52, 36.59], [5.87, 9.05, 36.59], [4.54, 10.93, 36.59], [1.88, 0.58, 35.04], [7.2, 9.99, 35.04], [4.54, 10.93, 33.49], [0.55, 10.93, 33.49], [7.2, 1.52, 33.49], [7.2, 9.99, 31.95], [1.88, 0.58, 31.95], [7.05, 1.73, 30.74], [5.8, 9.0, 30.41], [4.74, 11.04, 30.66], [2.82, 0.91, 28.29], [7.33, 9.86, 29.09], [5.39, -0.01, 28.04], [1.06, 11.01, 27.74], [7.73, 1.51, 28.26], [7.54, 10.16, 26.32], [4.36, 7.98, 46.78], [6.51, 6.68, 45.56], [2.94, 6.97, 45.67], [1.68, 8.9, 45.0], [1.29, 5.8, 45.07], [4.38, 7.98, 43.96], [2.23, 9.28, 42.47], [0.62, 5.33, 42.85], [7.15, 7.12, 42.58], [4.54, 8.1, 41.24], [1.88, 6.22, 41.24], [7.2, 7.16, 39.69], [3.21, 7.16, 39.69], [1.88, 9.05, 39.69], [1.88, 6.22, 38.14], [4.54, 8.1, 38.14], [1.88, 9.05, 36.59], [0.55, 5.28, 36.59], [7.2, 7.16, 36.59], [4.54, 8.1, 35.04], [1.88, 6.22, 35.04], [7.2, 7.16, 33.49], [3.21, 7.16, 33.49], [1.88, 9.05, 33.49], [1.88, 6.22, 31.95], [4.54, 8.1, 31.95], [1.49, 8.78, 30.88], [0.51, 5.2, 30.32], [7.26, 7.16, 30.67], [4.79, 7.76, 28.66], [1.94, 6.0, 28.86], [7.67, 7.43, 27.93], [3.31, 7.76, 27.07], [1.91, 9.05, 28.42], [3.79, 10.12, 26.44], [7.02, 4.22, 46.78], [1.19, 2.92, 45.56], [5.6, 3.2, 45.67], [4.34, 5.14, 45.0], [3.95, 2.03, 45.07], [7.04, 4.21, 43.96], [4.89, 5.52, 42.47], [3.28, 1.56, 42.85], [1.83, 3.36, 42.58], [7.2, 4.34, 41.24], [4.54, 2.46, 41.24], [1.88, 3.4, 39.69], [5.87, 3.4, 39.69], [4.54, 5.28, 39.69], [4.54, 2.46, 38.14], [7.2, 4.34, 38.14], [4.54, 5.28, 36.59], [3.21, 1.52, 36.59], [1.88, 3.4, 36.59], [7.2, 4.34, 35.04], [4.54, 2.46, 35.04], [1.88, 3.4, 33.49], [5.87, 3.4, 33.49], [4.54, 5.28, 33.49], [4.54, 2.46, 31.95], [7.2, 4.34, 31.95], [4.62, 5.29, 30.26], [3.25, 1.53, 30.39], [1.69, 3.22, 30.55], [6.75, 4.64, 28.83], [4.86, 2.6, 29.05], [2.12, 3.52, 27.75], [6.22, 3.21, 27.15], [4.2, 4.58, 26.58], [0.1, 4.58, 26.47]], "largest_force_eV_per_A": 0.045}, "notes_on_the_results": {"warnings": ["KHgF₃'s bare levels, and so the dipole, are those of its partly filled plane, and may be far from a real surface's. So may the line-up, where the crystals hardly bond.", "The joined cell has rearranged, moving an atom of F in KHgF₃ by 2.9 Å, and another search could end elsewhere.", "Alone, the slab of KHgF₃ has rearranged, moving an atom of F by 3.1 Å. Its bare levels are that slab's, and the work is measured against it.", "In the joined cell, through much of the slab of KHgF₃, some distances between neighbours have changed by about 0.4 Å beyond any strain, so it may no longer have the structure that is named."]}, "run_times": ["structure search with the learned potential PET-MAD and D3 (185 atoms): 649 s on 16 vCPUs (AMD EPYC).", "r²SCAN+rVV10 potentials and edges of a bulk crystal in our DFT code, 2 runs (2 to 5 atoms): 4 to 5 s each on 16 vCPUs (AMD EPYC, Intel Xeon).", "HSE06 band edges of a bulk crystal in our DFT code, 2 runs (2 to 5 atoms): 6 to 11 s each on 16 vCPUs (AMD EPYC, Intel Xeon).", "r²SCAN+rVV10 relaxation of a slab in our DFT code, 3 runs (80 to 185 atoms): 110 to 1,092 s each on 16 vCPUs (AMD EPYC, Intel Xeon).", "r²SCAN+rVV10 single point of a slab in our DFT code, 3 runs (80 to 185 atoms): 61 to 415 s each on 16 vCPUs (AMD EPYC, Intel Xeon)."]}